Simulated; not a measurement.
{"formula": "Hf3Pd12Cu", "space_group": "P4/mmm", "property": "orbital make-up of the electronic states", "method": {"name": "r²SCAN, with Löwdin's projections of the states", "program": "our DFT code", "known_error": "In our tests on 61 crystals, our DFT code and VASP agreed within 0.05 eV on a centre and 1 point on a share nine times in ten, but another choice of orbitals often changes a share by 10 to 60% of itself, and typically moves a centre by 0.1 eV, or by 0.3 for an early metal's d and 0.7 for a metal's p."}, "notes": ["Our DFT code projects the states on free atoms' orbitals, made orthogonal by Löwdin's method, and our own script averages over energy, so counts and shares are approximate.", "A shell's centre is the mean energy of the middle 80% of its filled states, over all its element's atoms, and its marks are the means around their 10% and 90% points. Its count includes its share of the bonds, so a formally empty shell has one too.", "Energies are from the Fermi level, and states are counted down to −12 eV, or −17 for Hf 5d. A shell may have gaps between its marks, so its centre is a mean and needn't be a level. Weight in a distant band can pull a mark far out, and the centre too.", "Densities of states are of both spins, and are converged to about 5%, except beside narrow peaks and in dips. Those at the Fermi level are averaged over about 0.1 eV, so beside a steep edge they take in its tail.", "The rest of the states lies in shells that aren't named, such as most elements' outer s, or in no orbital, as between the atoms. Most metals' empty p shells aren't projected on, so their neighbours' counts and shares take in part of that weight.", "These states are calculated without spin–orbit coupling, which would split Hf 5d."], "values": {"filled_shells": {"Hf 5d": {"electrons_per_atom": 2.7, "centre_eV": -3.27, "lower_mark_eV": -5.3, "upper_mark_eV": -0.8}, "Pd 4d": {"electrons_per_atom": 9.3, "centre_eV": -3.02, "lower_mark_eV": -4.9, "upper_mark_eV": -1.0}, "Cu 3d": {"electrons_per_atom": 9.8, "centre_eV": -1.89, "lower_mark_eV": -3.4, "upper_mark_eV": -0.9}}, "states_at_the_fermi_level_per_eV_per_atom": 0.39, "mean_states_per_eV_per_atom_in_ranges_from_the_fermi_level": {"−1.5 to 0 eV": 1.08, "−0.3 to 0 eV": 0.63, "0 to 0.3 eV": 0.24, "0 to 1.5 eV": 0.19}, "shares_at_the_fermi_level_percent": {"Pd 4d": 67, "Hf 5d": 11, "Cu 3d": 4, "the rest": 18}, "states_at_the_fermi_level_per_eV_per_atom_of_its_element": {"Hf 5d": 0.22, "Pd 4d": 0.35, "Cu 3d": 0.27}}, "structure": {"cell": {"a": 3.959, "c": 15.749}, "sites": [["Hf", "1a", 0, 0, 0], ["Hf", "2g", 0, 0, 0.2581], ["Pd", "1c", 0.5, 0.5, 0], ["Pd", "1d", 0.5, 0.5, 0.5], ["Pd", "2h", 0.5, 0.5, 0.2517], ["Pd", "4i", 0, 0.5, 0.126], ["Pd", "4i", 0, 0.5, 0.378], ["Cu", "1b", 0, 0, 0.5]], "relaxed_in": "r²SCAN", "starting_structure": "a guess, made by putting other elements into another crystal's structure, and relaxing or resizing it with learned potentials"}, "ground_state": {"method": "r²SCAN", "program": "our DFT code", "energy_above_hull_meV_per_atom": 9, "magnetic_order": "none"}, "notes_on_the_results": {"notes": ["Within 1.5 eV of the Fermi level the density of states, per eV and atom and averaged over about 0.1 eV, is highest (1.54) at the lower end of that range. Within 1.5 eV of the Fermi level it is lowest (0.070) at +0.95 eV."]}, "run_times": {"this_property": ["Our DFT code, r²SCAN single point with density of states (16 atoms, 243 k-points, 1,445-point k-mesh for the density of states): 49 s on 16 vCPUs (Intel Xeon)."]}}